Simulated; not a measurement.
{"material": "amorphous Al₇₅Mg₁₉Si₆ oxide", "family": "silicate, aluminate and oxynitride glasses", "design": {"Al": 75, "Mg": 19, "Sr": 0, "La": 0, "Y": 0, "Sc": 0, "Ta": 0, "Ti": 0, "nitrogen": 0}, "nominal_atomic_percent": {"Al": 30.8, "Mg": 7.8, "Si": 2.46, "O": 58.93}, "method": "One small cell of this glass, which a learned potential quenched from the melt. r²SCAN in the DFT code relaxed the atoms without spin, in a cell whose volume the potential had set, and HSE06 was run on the result. A gap lies between a cell's highest filled and lowest empty levels at Γ, so tail and defect states count. The formation energy is from the elements' crystals and O₂ and N₂ molecules, with no correction. The quench is many orders of magnitude faster than any real melt's, and the glass has no hydrogen or pores, so a deposited film may be denser or lighter. This composition may crystallise or unmix when it is really melted.", "check_against_measurements": "None of these values has been checked against measurements.", "atoms_in_the_cell": {"Al": 24, "Mg": 6, "O": 46, "Si": 2}, "shows_crystalline_order": false, "formation_energy_ev_per_atom": -3.077, "r2scan_gap_ev": 4.005, "hse06_gap_ev": 5.064, "relaxation": {"converged": true, "steps": 6, "energy_change_ev": -0.052, "largest_force_left_ev_per_angstrom": 0.014}, "structure_from_the_learned_potential": {"cubic_cell_side_angstrom": 9.727, "positions_angstrom": {"Al": [[8.543, 4.971, 9.629], [3.378, 9.239, 1.485], [1.59, 9.439, 8.517], [0.36, 6.87, 3.923], [7.636, 2.03, 3.773], [3.261, 4.512, 6.721], [5.263, 2.202, 1.889], [9.092, 9.4, 2.788], [6.643, 9.607, 1.377], [8.592, 8.051, 8.887], [1.009, 1.394, 0.993], [3.689, 6.31, 8.624], [6.273, 6.927, 8.993], [5.833, 8.283, 6.493], [6.195, 1.609, 6.753], [7.471, 4.787, 2.918], [2.503, 5.047, 3.79], [0.256, 3.945, 2.52], [7.03, 7.322, 3.666], [2.444, 1.854, 3.544], [5.083, 3.258, 4.418], [0.619, 2.618, 7.924], [5.681, 3.817, 8.932], [8.295, 6.719, 6.09]], "Mg": [[0.092, 3.573, 5.49], [8.981, 0.108, 6.092], [2.92, 4.121, 0.821], [1.232, 6.948, 1.095], [2.72, 7.642, 5.907], [0.92, 5.432, 7.919]], "O": [[4.823, 6.539, 0.374], [9.265, 0.55, 1.283], [4.39, 8.824, 5.539], [3.895, 4.403, 5.077], [6.455, 2.332, 5.125], [9.439, 1.973, 6.606], [9.354, 7.919, 5.302], [7.585, 7.232, 7.668], [1.014, 5.525, 2.651], [9.375, 6.59, 9.543], [0.456, 8.066, 2.635], [1.421, 1.421, 8.993], [8.345, 6.137, 3.744], [6.113, 3.717, 3.068], [8.505, 4.467, 1.546], [2.412, 0.821, 4.911], [2.666, 6.188, 7.132], [4.418, 4.671, 8.039], [3.875, 7.833, 2.418], [6.877, 1.487, 2.205], [9.709, 9.009, 8.029], [6.495, 2.58, 8.114], [7.081, 8.403, 0.094], [4.133, 2.263, 3.293], [9.328, 5.346, 6.331], [4.397, 1.591, 6.555], [2.314, 8.628, 0.179], [1.809, 3.628, 7.046], [1.973, 6.488, 4.628], [2.266, 0.769, 2.12], [6.835, 5.199, 9.229], [1.602, 3.421, 3.951], [7.387, 8.712, 2.729], [8.68, 3.491, 3.754], [1.31, 3.059, 1.427], [5.001, 7.429, 7.841], [8.813, 0.768, 4.134], [6.633, 7.195, 5.347], [3.658, 5.181, 2.425], [2.312, 5.722, 9.614], [4.73, 3.246, 0.595], [6.082, 6.263, 2.637], [6.862, 9.713, 6.667], [4.918, 0.387, 1.242], [9.614, 3.92, 8.813], [2.572, 9.285, 7.113]], "Si": [[3.476, 0.4, 6.023], [4.578, 6.455, 1.994]]}}, "structure_relaxed_by_dft": {"cubic_cell_side_angstrom": 9.727, "positions_angstrom": {"Al": [[8.535, 4.966, 9.614], [3.361, 9.241, 1.474], [1.586, 9.446, 8.512], [0.367, 6.878, 3.932], [7.633, 2.052, 3.763], [3.252, 4.512, 6.723], [5.263, 2.184, 1.874], [9.106, 9.407, 2.8], [6.657, 9.607, 1.388], [8.584, 8.05, 8.873], [0.989, 1.404, 0.987], [3.677, 6.302, 8.635], [6.261, 6.926, 9.0], [5.872, 8.277, 6.518], [6.199, 1.614, 6.764], [7.488, 4.8, 2.916], [2.502, 5.045, 3.792], [0.256, 3.948, 2.524], [7.03, 7.334, 3.673], [2.467, 1.846, 3.552], [5.096, 3.269, 4.41], [0.616, 2.612, 7.916], [5.677, 3.809, 8.926], [8.294, 6.712, 6.081]], "Mg": [[0.091, 3.57, 5.511], [8.974, 0.112, 6.084], [2.916, 4.108, 0.821], [1.214, 6.93, 1.098], [2.777, 7.628, 5.911], [0.912, 5.425, 7.916]], "O": [[4.811, 6.523, 0.378], [9.26, 0.535, 1.276], [4.417, 8.824, 5.565], [3.9, 4.4, 5.079], [6.462, 2.349, 5.136], [9.459, 1.955, 6.601], [9.326, 7.931, 5.282], [7.559, 7.254, 7.654], [1.014, 5.525, 2.667], [9.369, 6.583, 9.518], [0.47, 8.07, 2.64], [1.419, 1.422, 8.996], [8.339, 6.147, 3.742], [6.144, 3.721, 3.075], [8.508, 4.468, 1.536], [2.44, 0.798, 4.903], [2.658, 6.19, 7.153], [4.403, 4.656, 8.045], [3.836, 7.827, 2.407], [6.883, 1.502, 2.185], [9.708, 9.009, 8.03], [6.52, 2.578, 8.127], [7.079, 8.395, 0.103], [4.157, 2.254, 3.292], [9.317, 5.342, 6.325], [4.401, 1.597, 6.573], [2.304, 8.621, 0.172], [1.786, 3.65, 7.03], [1.98, 6.485, 4.641], [2.252, 0.776, 2.12], [6.829, 5.201, 9.224], [1.613, 3.408, 3.943], [7.391, 8.731, 2.749], [8.692, 3.509, 3.761], [1.286, 3.068, 1.412], [4.987, 7.424, 7.852], [8.822, 0.798, 4.12], [6.627, 7.171, 5.35], [3.654, 5.179, 2.426], [2.303, 5.71, 9.627], [4.726, 3.237, 0.591], [6.068, 6.289, 2.636], [6.875, 9.727, 6.662], [4.919, 0.372, 1.237], [9.6, 3.918, 8.791], [2.566, 9.291, 7.104]], "Si": [[3.498, 0.394, 6.032], [4.566, 6.456, 1.996]]}}, "run_times": ["a learned potential's quench at 7 K/ps in LAMMPS, 4 melts to a run, 4 runs (397 to 402 atoms): 3,719 to 5,230 s each on 4 vCPUs (AMD EPYC).", "a learned potential's quench of 6 small cells in LAMMPS (78 atoms): 343 s on 4 vCPUs (AMD EPYC).", "r²SCAN relaxation, 6 runs (78 atoms): 10 to 30 s each on 16 vCPUs (AMD EPYC, Intel Xeon).", "r²SCAN single point, 6 runs (78 atoms): 5 to 10 s each on 16 vCPUs (AMD EPYC).", "HSE06 single point, 6 runs (78 atoms): 11 to 23 s each on 16 vCPUs (AMD EPYC, Intel Xeon)."]}